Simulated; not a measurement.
{"formula": "ZnTaNbO6", "space_group": "P2_12_12", "property": "elastic stiffness", "method": {"name": "r²SCAN, from the stresses under strains of about 1% with the atoms relaxed, at 0 K", "program": "dft", "known_error": "In our tests of r²SCAN on semiconductors and insulators without moments, the bulk modulus was typically 6% from the measured one (167 crystals), and the shear modulus 4%, mostly too high (57)."}, "notes": ["The constants are the independent ones, in Voigt's notation, with x along a and y in the plane of a and b.", "The first three moduli are a polycrystal's, as Hill's means of Reuss's and Voigt's bounds, and they give the sound speeds and the Debye temperature. The hydrostatic bulk modulus is a single crystal's, in the limit of zero pressure. The minimum conductivity is Cahill's estimate of what vibrations alone would carry in the same solid fully disordered, at high temperature, and isn't the crystal's.", "An elastically stable crystal can still have unstable vibrations.", "The values leave out spin–orbit coupling.", "The remaining notes are on the crystal's structure and ground state.", "In a wide-gap oxide of Ti, V, Nb, Ta, Mo or W, the gap in r²SCAN is typically 0 to 15% below the measured edge of absorption, by our tests."], "values": {"bulk_modulus_GPa": 163, "shear_modulus_GPa": 70.9, "young_modulus_GPa": 186, "poisson_ratio": 0.31, "elastically_stable": true, "elastic_constants_GPa": {"C11": 293, "C12": 136, "C13": 103, "C22": 247, "C23": 120, "C33": 222, "C44": 63.5, "C55": 78.9, "C66": 82.3}, "density_g_per_cm3": 7.06, "hydrostatic_bulk_modulus_GPa": 161, "bulk_modulus_bounds_GPa": [161, 164], "shear_modulus_bounds_GPa": [69.9, 71.8], "universal_anisotropy_index": 0.15, "bulk_over_shear_modulus": 2.3, "young_moduli_along_x_y_z_GPa": [210, 156, 158], "linear_compressibilities_along_x_y_z_per_TPa": [1.59, 1.82, 2.78], "longitudinal_sound_speed_km_per_s": 6.03, "transverse_sound_speed_km_per_s": 3.17, "mean_sound_speed_km_per_s": 3.54, "debye_temperature_K": 469, "minimum_lattice_thermal_conductivity_W_per_m_K": 1.4}, "structure": {"cell": {"a": 5.029, "b": 14.191, "c": 5.734}, "sites": [["Zn", "2a", 0, 0, 0.0753], ["Zn", "2b", 0, 0.5, 0.5899], ["Ta", "4c", 0.0059, 0.3392, 0.0727], ["Nb", "4c", 0.0057, 0.1589, 0.566], ["O", "4c", 0.1628, 0.0792, 0.3651], ["O", "4c", 0.1637, 0.4202, 0.8691], ["O", "4c", 0.1652, 0.7437, 0.3739], ["O", "4c", 0.1701, 0.7548, 0.8752], ["O", "4c", 0.1791, 0.096, 0.8525], ["O", "4c", 0.1792, 0.4039, 0.3563]], "relaxed_in": "r²SCAN", "starting_structure": "a guess, made by putting other elements into another crystal's structure, and relaxing or resizing it with learned potentials"}, "ground_state": {"method": "r²SCAN", "program": "dft", "energy_above_hull_meV_per_atom": 0, "magnetic_order": "none"}, "run_times": {"this_property": ["r²SCAN relaxation in a fixed cell for the elastic constants, 7 runs (36 atoms, 50 k-points): from 22 s (4 steps) to 93 s (7 steps) on 16 vCPUs, summing to 6.5 min."]}}